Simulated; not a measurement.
{"reaction": "Ru(C2H5)Cp(CO)2 + PH3 → Ru(C2H5)(PH2)(CO)2 + CpH", "what": "Protolysis in the gas: the PH2 of PH3 takes the place of Cp on Ru, and that leaves with its H.", "abbreviations": {"CpH": "cyclopentadiene, C5H6", "Cp": "cyclopentadienyl, C5H5"}, "about": "One reaction of two uncharged molecules in the gas. The first is a precursor for atomic layer or chemical vapour deposition, a fragment of one or the product of its earlier exchanges, and the other a co-reactant, etchant, by-product or radical that it may meet. Such reactions run where doses overlap, and are only analogues of those on a surface. The reaction was listed by rule, so the same pair may react faster in another way, and its molecules may never have been made. Each is taken as a monomer, though some, such as BH3 and many of Al's, dimerise. Formulas show which atoms are joined, and no multiple bonds.", "method": {"program": "PySCF 2.15.1, in Gaussian basis sets with density fitting. Elements beyond Kr have scalar-relativistic core potentials, and lighter ones no relativity.", "search": "The learned potential OrbMol-v2 searched each molecule's shapes, conformers and spins. It sought the path from random guesses with the bonds half made, and by drawing the free molecules together, and followed each saddle down on both sides. Isomers of one complex are taken to interconvert freely.", "structures": "The lowest few forms of each molecule and the lowest path's saddles were relaxed in ωB97X-D3(BJ), in def2-TZVP with def2-SVP on C and H. So were that path's intermediates, and the reactants' complex and the deepest one where the potential binds them by over 34 kJ/mol, in one whole spin. That functional also gave the harmonic vibrations (by finite differences), the dipoles, the Mayer bond orders and the Hirshfeld charges, whose free atoms are spherical, spin-restricted Hartree–Fock ones.", "energies": "Single points on those structures in def2-TZVPD, with no counterpoise correction. ωB97M-V is the main method, and each molecule has the spin that is lowest in it. Open shells are unrestricted, and so is a singlet saddle, pair's complex or molecule with a partly filled d shell, where ωB97X-D3(BJ) finds that lower. Those states were tested for stability only in that functional, from which the others start. The d⁰ molecules of Cr, Ru and Os were tested too, unless a doubt says otherwise, but are taken as open shells only where all four functionals prefer that by 8 kJ/mol or more, since exact exchange favours it. Other singlet molecules are restricted and untested. r²SCAN has no exact exchange, and usually puts barriers too low. Spin–orbit coupling is left out, but for the levels of free O, OH and halogen atoms, which are from separate first-order PBE0 runs in our DFT code.", "thermal_terms": "Ideal gases at 1 bar, of rigid rotors with unscaled harmonic vibrations, each in one conformer. The entropy of modes under about 100 cm⁻¹ is damped by Grimme's formula. All the methods share these terms.", "rates": "Transition-state theory from the free reactants over each saddle, with Eckart's tunnelling. That is in series with their meeting, as hard spheres 5 Å across, and with the products' parting, by detailed balance with such a meeting (or for a single product, with its falling apart at kT/h). They're forward rates, in the limit of high pressure, with any complex in a steady state. An error of 10 kJ/mol changes one eightfold at 300 °C. The shared entropies' error can be tenfold too, and isn't in the spread."}, "known_errors": ["Against measurements on small molecules, ωB97M-V missed three of our five marks. Its reaction enthalpies are off by 7 kJ/mol on average (8%) in 27 cases with no transition metal, which passed, and by 20 (24%) in 14 with one, which missed. Its 16 rates of abstraction are off threefold on average, which passed. Its 12 other rates are off twentyfold, and their changes between like cases by 106%, which missed. The worst are its only two of transition metals: Ti(NMe2)4 with NH3 is ten million times too slow, for no known reason, and Fe(CO)4 with H2, which changes spin, 20,000 times too fast. Its 20 activation energies are off by 7 kJ/mol (42%), which missed. In that order CCSD(T), which lacks that Ti case, is off by 6%, 16%, elevenfold, eightfold and 21%. Four more cases have no calculated rate. Nearly all the rates are of silanes and germanes, and none is of Mo, W, Ru, Rh or Ir, nor of an exchange between centres, a silylation, an addition to an oxo or a transfer of O.", "In 47 random cases with a rate, most of them small, a separate search from other random starts gave one over ten times higher in 1 (2%), by 300,000 times, and over ten times lower in 2.", "DFT refines only the potential's lowest saddle for a stage, unless that fails. "], "molecules": {"Ru(C2H5)Cp(CO)2": {"spin": "singlet", "reacting_bonds": ["Ru–C 2.25 Å, order 0.38; summed over that group's 5 donor atoms, 1.82"], "charges_e": ["Ru +0.33"], "dipole_D": 2.94, "symmetry_number": 1}, "PH3": {"spin": "singlet", "reacting_bonds": ["H–P 1.42 Å, order 0.98"], "dipole_D": 0.72, "symmetry_number": 3}, "Ru(C2H5)(PH2)(CO)2": {"spin": "singlet", "reacting_bonds": ["Ru–P 2.30 Å, order 1.18"], "charges_e": ["Ru +0.28"], "dipole_D": 3.02, "symmetry_number": 1}, "CpH": {"spin": "singlet", "reacting_bonds": ["H–C 1.11 Å, order 0.92"], "dipole_D": 0.49, "symmetry_number": 2}}, "reaction_enthalpy_at_298_K_kJ_mol": {"ωB97M-V": 172.0, "PW6B95-D3(BJ)": 162.0, "PBE0-D3(BJ)": 154.4, "r²SCAN-D4": 155.2, "range": "17.6 kJ/mol, 11% of their mean size", "signs": "agree"}, "of_which_zero_point_kJ_mol": 2.9, "reaction_entropy_at_298_K_J_mol_K": 31.2, "ωB97M-V_reaction_free_energy_at_1_bar_kJ_mol": {"100 °C": 160.0, "200 °C": 156.4, "300 °C": 152.7, "400 °C": 149.0}, "paths": [{"whole_spin": "singlet", "tries": 168, "path": "The lowest found. A lower one may exist.", "stages": [{"saddle_between": "the reactants' complex and the products' complex, by descents on the potential, whose saddle is like this one", "imaginary_mode_cm-1": "1145i", "enthalpy_over_the_free_reactants_at_298_K_kJ_mol": {"ωB97M-V": 158.0, "PW6B95-D3(BJ)": 138.0, "PBE0-D3(BJ)": 113.2, "r²SCAN-D4": 109.4, "range": "48.6 kJ/mol, 37% of their mean size", "signs": "agree"}, "of_which_zero_point_kJ_mol": -4.5, "entropy_at_298_K_J_mol_K": -148.0, "parting": ["Ru–C 2.50 Å, order 0.27; summed over that group's 5 donor atoms, 0.73", "H–P 1.75 Å, order 0.43"], "forming": ["Ru–P 2.35 Å, order 0.82", "H–C 1.35 Å, order 0.49"], "charge_on_the_first_reactants_atoms_e": -0.02, "structure_Å": "Ru 0.00 0.00 0.00; C 2.06 -0.01 -0.34; H 2.33 0.50 -1.28; H 2.59 0.53 0.46; C 2.51 -1.46 -0.37; H 2.32 -1.97 0.59; H 2.00 -2.03 -1.16; H 3.60 -1.54 -0.57; C -0.65 -2.90 1.01; H 0.14 -3.64 1.16; C -1.50 -2.36 2.05; H -1.76 -2.91 2.96; C -2.42 -1.46 1.37; H -3.22 -0.89 1.86; C -2.09 -1.39 0.03; H -2.65 -0.86 -0.74; C -0.96 -2.30 -0.20; H -0.57 -2.59 -1.18; C -0.22 0.08 -1.91; O -0.28 0.19 -3.04; C 0.12 1.81 0.16; O 0.19 2.95 0.27; P 0.37 -0.06 2.32; H 0.00 1.11 3.00; H 1.74 -0.06 2.67; H -0.65 -1.47 2.57"}], "lowest_complexes_found": [{"what": "the products' complex", "enthalpy_over_the_free_reactants_at_298_K_kJ_mol": {"ωB97M-V": 83.6, "PW6B95-D3(BJ)": 87.7, "PBE0-D3(BJ)": 71.6, "r²SCAN-D4": 72.6, "range": "16.1 kJ/mol, 20% of their mean size", "signs": "agree"}, "entropy_at_298_K_J_mol_K": -162.6, "parting": ["Ru–C 2.30 Å, order 0.47; summed over that group's 5 donor atoms, 0.97", "H–P 3.25 Å, order 0.00"], "forming": ["Ru–P 2.41 Å, order 0.93", "H–C 1.10 Å, order 0.92"], "charge_on_the_first_reactants_atoms_e": 0.14}]}], "rates": {"°C": [100, 200, 300, 400], "log10_rate_constant_cm3_per_molecule_and_s": {"ωB97M-V": [-36.3, -31.5, -28.4, -26.1], "PW6B95-D3(BJ)": [-33.6, -29.3, -26.6, -24.6], "PBE0-D3(BJ)": [-30.2, -26.6, -24.3, -22.7], "r²SCAN-D4": [-29.9, -26.2, -24.0, -22.4], "range": [6.4, 5.3, 4.4, 3.7]}, "ωB97M-V_log10_chance_per_collision": [-26.9, -22.2, -19.1, -16.9], "ωB97M-V_limited_at_300_°C_by": "a saddle", "ωB97M-V_tunnelling_factor_at_the_highest_saddle": [1.0, 1.0, 1.0, 1.0]}, "run_times": ["search over shapes, conformers and spins, with the learned potential OrbMol-v2, 4 runs (4 to 22 atoms): 14 to 219 s each on 4 vCPUs (AMD EPYC, Intel Xeon).", "ωB97X-D3(BJ) relaxations and vibrations, and single points in four functionals, in PySCF (22 atoms): 4,046 s on 8 vCPUs (AMD EPYC).", "ωB97X-D3(BJ) relaxations and vibrations, and single points in four functionals, in PySCF, 2 runs (4 to 11 atoms): 21 to 154 s each on 4 vCPUs (AMD EPYC).", "ωB97X-D3(BJ) relaxations and vibrations, and single points in four functionals, in PySCF (15 atoms): 1,718 s on 16 vCPUs (Intel Xeon).", "search for a reaction's path, with the learned potential OrbMol-v2, 2 runs (26 atoms): 1,449 to 1,553 s each on 16 vCPUs (AMD EPYC).", "ωB97X-D3(BJ) saddle search and vibrations, and single points in four functionals, in PySCF (26 atoms): 3,254 s on 16 vCPUs (AMD EPYC).", "ωB97X-D3(BJ) relaxation of a complex, its vibrations, and single points in four functionals, in PySCF (26 atoms): 2,846 s on 16 vCPUs (AMD EPYC)."]}